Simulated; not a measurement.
{"material": "Pm-3n V₃Sn(110) on Cmc2₁ BaMgF₄(010)", "family": "metals on semiconductors and insulators", "design": {"substrate": "BaMgF4", "film": "V3Sn", "fit": 1}, "method": "One abrupt interface between two stoichiometric slabs in vacuum, at 0 K, with the film strained to the substrate. Indices are on the axes of each space group's standard setting. Each crystal was relaxed beforehand in r²SCAN+rVV10 in VASP. The learned potential PET-MAD ranked its faces and endings, and with D3 chose the arrangement, and but for magnetic metals and some other magnets set the film's thinning and inner displacements and each slab's far face, which DFT holds as they are. r²SCAN+rVV10 in our DFT code (PAW, 480 eV, dipole correction) relaxed up to 6 Å on each side of the interface, and the same atoms of each slab alone, for up to three pairs of endings. The values are those of the pair with the highest work of separation less the cost of its two cuts, which is the potential's less what the bare slabs gain in DFT. Band edges are those of the unstrained bulk crystals in HSE06, plus any spin–orbit shift from r²SCAN in VASP, lined up by the atoms' potentials in each slab's middle, and followed to the interface along any field there.", "check_against_measurements": {"summary": "The barriers were compared with published measurements on 249 pairs, whatever face was measured and with a pair's two barriers related by its measured gap, and were 0.45 eV off for electrons and 0.53 for holes (root mean square), with the largest misses on wide gaps. Their differences between two substrates under one metal beat predicting none, though for electrons only narrowly without the gaps of over 5 eV, but those between two metals on one substrate didn't: they were 0.44 eV off against 0.38, though 70% of those measured at 0.2 eV or more had the right sign. The works were compared with those of 62 pairs, mostly from liquid drops on ceramics or glass and then raised by 28% (the median by which the solid metals' calculated surface energies exceed their liquids' measured surface tensions), and were 0.76 J/m² too high on average, most of all on nitrides, SiC and diamond, and their differences were worse than predicting none (1.04 against 0.54 J/m²). The dipole is unchecked. Where two metals' barriers were calculated to differ by 0.65 eV or more, the measured difference was typically a third of that, so a ranking of metals is the calculation's, and may not hold in real contacts. The 25 electron barriers that were calculated at 0.6 eV or less, with 1.5 eV or more for holes, were 0.5 eV too low on average. About a fifth of the library was added after this comparison: most of its magnets, ordered alloys and semimetals, every crystal of over 24 atoms, and those with Pr, Nd or a noble gas. Eleven electron barriers with those metals, seven of them Cr's, were then 0.77 eV off, or 0.43 without Cr on BN, which was 2.2 eV too low. Three more were stopped unfinished.", "properties": {"electron barrier": {"bar": "missed, with an error in a change of substrate of 0.63 eV, against a bar of 0.40 and 1.31 for predicting no change", "least_change_taken_as_resolved": "0.65 eV"}, "hole barrier": {"bar": "missed, with an error in a change of substrate of 0.80 eV, against a bar of 0.40 and 1.71 for predicting no change", "least_change_taken_as_resolved": "0.8 eV"}}, "failed": {"a barrier's change between two metals on one substrate": "an error of 0.44 eV, against a bar of 0.40 and 0.38 for predicting no change", "work of separation": "an error in a change of 1.04 J/m², against a bar of 0.45 and 0.54 for predicting no change"}}, "known_limit": "Against measurements of liquid metals on crystals with a gap, this method's works of separation did worse than predicting no change. They are those of ideal, clean faces, and can be many times the measured ones, above all on diamond, SiC and nitrides. Our DFT code often warns that a k-mesh, which is shifted off Γ, lacks the crystal's symmetry. For 107 bulk crystals with that warning, the HSE06 gaps were within 0.1 eV of VASP's. Its effect on the slabs is untested.", "warnings": ["Nothing tests how far the two crystals would react in time, or whether this interface could be grown. Other faces, endings or oxygen contents can give very different values."], "substrate": {"formula": "BaMgF4", "space_group": "Cmc2_1", "lattice_lengths_A": [4.108, 14.245, 5.765], "face": "(010)", "cells_in_the_ending": 1, "outer_planes_before_relaxing": "F, F at 0.4 Å, Ba at 0.7 Å, MgF at 1.6 Å", "on_the_relaxed_bare_face": "each element's outermost atom lies at a depth of 0.0 Å for F, 0.9 Å for Ba and 1.4 Å for Mg", "hse06_gap_eV": 9.46, "r2scan_rvv10_gap_without_spin_orbit_coupling_eV": 8.11, "spin_orbit_coupling_included": true, "bare_ionisation_energy_eV": 10.09, "bare_electron_affinity_eV": 0.62}, "film": {"formula": "V3Sn", "space_group": "Pm-3n", "lattice_lengths_A": [4.928, 4.928, 4.928], "face": "(110)", "cells_in_the_ending": 1, "outer_planes_before_relaxing": "V₂, V₂ at 0.9 Å, V₂ at 1.7 Å, Sn₂ at 2.6 Å", "on_the_relaxed_bare_face": "each element's outermost atom lies at a depth of 0.0 Å for V and 2.5 Å for Sn", "note": "The lattice lengths are the unstrained crystal's, and the bare levels the strained film's.", "bare_work_function_eV": 3.81}, "fit": "2 cells of V₃Sn(110) on 3 of BaMgF₄(010), with [1-10] along [10-1], in 71.1 Å² and 172 atoms; the film is strained by +2.1% and +1.3% in the plane and −1.8% along its normal", "values": {"electron_barrier_eV": 1.83, "hole_barrier_eV": 7.63, "work_of_separation_J_per_m2": 1.24, "shortest_distance_across_A": 1.97, "interface_dipole_eV": 1.36}, "standard_errors": {}, "definitions": {"electron_barrier_eV": "The substrate's conduction edge less the Fermi level.", "hole_barrier_eV": "The Fermi level less the substrate's valence edge.", "work_of_separation_J_per_m2": "The energy to part the interface into two relaxed slabs, with the film still strained.", "shortest_distance_across_A": "The shortest distance between an atom of the substrate and one of the film.", "interface_dipole_eV": "How far joining raises the film's levels against the substrate's, from where a common vacuum level puts them."}, "search": ["the learned potential PET-MAD, with D3's dispersion, relaxed 32 placings of 3 pairs of endings, and has a work of separation of 1.39 J/m² for this one", "BaMgF₄ ends, before relaxing and in one cell of its face, in F, F at 0.4 Å, Ba at 0.7 Å, MgF at 1.6 Å", "V₃Sn ends, before relaxing and in one cell of its face, in V₂, V₂ at 0.9 Å, V₂ at 1.7 Å, Sn₂ at 2.6 Å"], "other_endings": ["in the same DFT with V₃Sn ending in Sn, V₂ at 0.9 Å, V₂ at 1.7 Å, V₂ at 2.6 Å (the cut goes through a plane of Sn₂, and leaves it partly filled, with Sn), which ranks 0.87 J/m² behind: electron barrier 2.55 eV, hole barrier 6.92 eV, dipole +1.48 eV and work of separation 0.43 J/m², with a bare work function of 4.65 eV for V₃Sn and V–F nearest across (its joined cell's furthest atom, of V, moved 0.83 Å)", "in the same DFT with V₃Sn ending in Sn₂, V₂ at 0.9 Å, V₂ at 1.7 Å, V₂ at 2.6 Å, which ranks 1.08 J/m² behind: electron barrier 3.63 eV, hole barrier 5.83 eV, dipole +0.49 eV and work of separation 0.30 J/m², with a bare work function of 4.74 eV for V₃Sn and Sn–F nearest across (its joined cell's furthest atom, of F, moved 0.13 Å)"], "bonding": "shortest distance across 1.97 Å (V–F, the film's atom first); contacts within 1.17 times their covalent radii and 0.7 Å of both atoms' shortest: V–F 7.0 per nm² at 1.97–2.41 Å, V–Ba 5.6 per nm² at 3.53–4.23 Å", "structure": {"cell_A": [[4.108, 5.765, 0.0], [-8.217, 5.765, 0.0], [0.0, 0.0, 48.0]], "symbols": "F F Ba Mg F F F F Mg Ba F F F F Ba Mg F F F F Mg Ba F F F F Ba Mg F F F F Mg Ba F F F F Ba Mg F F F F Mg Ba F F F F Ba Mg F F F F Mg Ba F F F F Ba Mg F F F F Mg Ba F F F F Ba Mg F F F F Mg Ba F F F F Ba Mg F F F F Mg Ba F F F F Ba Mg F F F F Mg Ba F F Sn Sn V V V V V V Sn Sn V V V V V V Sn Sn V V V V V V Sn Sn V V V V V V Sn Sn V V V V V V Sn Sn V V V V V V Sn Sn V V V V V V Sn Sn V V V V V V", "substrate_atoms": 108, "positions_from_the_learned_potential_A": [[-2.05, 10.08, 6.84], [-2.05, 7.2, 7.22], [-4.11, 8.66, 7.7], [-6.16, 5.61, 8.28], [-4.11, 11.34, 8.45], [-2.05, 9.65, 9.36], [-2.05, 6.73, 9.91], [-4.11, 8.43, 10.74], [-2.05, 8.46, 10.88], [-4.11, 11.52, 11.71], [-2.05, 9.96, 12.07], [-2.05, 7.28, 12.44], [-4.11, 10.16, 13.96], [-0.0, 7.08, 14.33], [-2.05, 8.63, 14.69], [-4.11, 11.33, 15.51], [-6.16, 5.54, 15.64], [-4.11, 9.58, 16.44], [-4.11, 6.7, 17.08], [-2.05, 8.42, 17.88], [-4.11, 8.45, 18.01], [-6.16, 5.75, 18.83], [-4.11, 9.96, 19.19], [-0.0, 7.28, 19.56], [-6.16, 4.4, 21.08], [-2.05, 7.08, 21.45], [-4.11, 8.66, 21.69], [-6.18, 5.59, 22.64], [-4.11, 11.33, 22.76], [-2.13, 9.67, 23.67], [-2.06, 6.7, 24.17], [-0.06, 8.51, 25.02], [-2.07, 8.41, 25.11], [-4.11, 5.61, 25.91], [-2.15, 9.84, 26.46], [-1.89, 7.1, 26.58], [2.05, 4.31, 6.84], [-6.16, 7.2, 7.22], [-0.0, 2.89, 7.7], [2.06, 5.61, 8.28], [-0.0, 5.57, 8.45], [2.05, 3.89, 9.36], [-6.16, 6.73, 9.91], [0.0, 2.66, 10.74], [-6.16, 8.46, 10.88], [0.0, 5.75, 11.71], [2.05, 4.2, 12.07], [-6.16, 7.28, 12.44], [0.0, 4.4, 13.96], [-4.11, 7.08, 14.33], [-6.16, 8.63, 14.69], [0.0, 5.57, 15.51], [2.05, 5.54, 15.64], [0.0, 3.82, 16.44], [0.0, 0.94, 17.08], [-6.16, 8.42, 17.88], [0.0, 2.69, 18.01], [2.05, 5.75, 18.83], [0.0, 4.2, 19.19], [-4.11, 7.28, 19.56], [2.05, 4.4, 21.08], [-6.16, 7.08, 21.45], [-0.0, 2.89, 21.69], [2.08, 5.58, 22.63], [0.02, 5.55, 22.78], [2.04, 3.91, 23.78], [-6.16, 6.71, 24.29], [-4.07, 8.32, 25.2], [-6.05, 8.41, 25.27], [0.04, 0.12, 26.0], [2.22, 4.19, 26.48], [-6.07, 7.23, 26.91], [-2.05, 4.31, 6.84], [2.05, 7.2, 7.22], [-4.11, 2.89, 7.7], [-2.05, 5.61, 8.28], [-4.11, 5.57, 8.45], [-2.05, 3.89, 9.36], [2.05, 6.73, 9.91], [0.0, 8.43, 10.74], [-2.05, 2.69, 10.88], [-4.11, 5.75, 11.71], [-2.05, 4.2, 12.07], [-2.05, 1.51, 12.44], [-4.11, 4.4, 13.96], [-0.0, 1.32, 14.33], [-2.05, 2.87, 14.69], [-4.11, 5.57, 15.51], [-2.05, 5.54, 15.64], [-4.11, 3.82, 16.44], [0.0, 6.7, 17.08], [-2.05, 2.66, 17.88], [0.0, 8.45, 18.01], [-2.05, 5.75, 18.83], [-4.11, 4.2, 19.19], [-0.0, 1.51, 19.56], [-2.05, 4.4, 21.08], [2.05, 7.08, 21.45], [-0.01, 8.65, 21.7], [-2.08, 5.57, 22.6], [-4.12, 5.51, 22.79], [-1.96, 3.91, 23.7], [2.09, 6.76, 24.19], [0.05, 2.67, 25.28], [-2.19, 2.67, 25.17], [-0.06, 5.37, 25.65], [-2.12, 4.09, 26.44], [1.73, 7.08, 26.59], [-0.05, 4.82, 41.16], [-4.17, 3.35, 41.16], [-2.62, 5.54, 40.26], [-1.6, 2.63, 40.26], [-0.06, 6.96, 39.35], [-2.11, 8.4, 39.37], [-3.62, 4.14, 38.6], [-0.61, 4.02, 38.6], [-2.11, 1.92, 37.69], [-2.12, 6.24, 37.69], [-0.58, 8.39, 36.92], [0.46, 5.54, 36.92], [-2.11, 4.08, 36.01], [-4.17, 5.52, 36.02], [-1.6, 6.98, 35.12], [1.48, 6.95, 35.12], [-0.06, 4.8, 34.3], [-4.17, 3.36, 34.3], [-2.64, 5.51, 33.53], [-1.59, 2.66, 33.55], [-0.06, 6.96, 32.72], [-2.11, 8.41, 32.68], [-3.66, 4.14, 31.71], [-0.54, 4.02, 31.67], [-2.19, 1.88, 31.05], [-2.01, 6.27, 31.01], [-0.55, 8.4, 29.89], [0.5, 5.56, 29.81], [-2.08, 4.07, 29.33], [-4.18, 5.6, 29.49], [-1.85, 7.06, 28.51], [1.64, 7.14, 28.51], [-4.16, 7.7, 41.16], [-0.06, 0.47, 41.16], [1.49, 2.65, 40.26], [-5.71, 5.52, 40.26], [-4.17, 9.85, 39.35], [2.0, 5.52, 39.37], [0.49, 1.26, 38.6], [-4.72, 6.91, 38.6], [-6.22, 4.8, 37.69], [1.99, 3.36, 37.69], [3.53, 5.51, 36.92], [-3.65, 8.42, 36.92], [-6.22, 6.96, 36.01], [-0.06, 2.64, 36.02], [2.51, 4.1, 35.12], [-2.63, 9.83, 35.12], [-4.17, 7.68, 34.3], [-0.06, 0.48, 34.3], [1.47, 2.62, 33.51], [-5.69, 5.54, 33.52], [-4.17, 9.84, 32.68], [2.0, 5.49, 32.69], [0.42, 1.24, 31.68], [-4.64, 6.93, 31.7], [-6.3, 4.81, 30.98], [2.07, 3.35, 30.97], [3.47, 5.51, 29.76], [-3.61, 8.45, 29.87], [-6.07, 6.95, 29.08], [-0.09, 2.61, 29.47], [2.28, 4.15, 28.49], [-2.16, 9.79, 28.47]], "relaxed_positions_A": [[-2.05, 10.08, 6.84], [-2.05, 7.2, 7.22], [-4.11, 8.66, 7.7], [-6.16, 5.61, 8.28], [-4.11, 11.34, 8.45], [-2.05, 9.65, 9.36], [-2.05, 6.73, 9.91], [-4.11, 8.43, 10.74], [-2.05, 8.46, 10.88], [-4.11, 11.52, 11.71], [-2.05, 9.96, 12.07], [-2.05, 7.28, 12.44], [-4.11, 10.16, 13.96], [0.0, 7.08, 14.33], [-2.05, 8.63, 14.69], [-4.11, 11.33, 15.51], [-6.16, 5.54, 15.64], [-4.11, 9.58, 16.44], [-4.11, 6.7, 17.08], [-2.05, 8.42, 17.88], [-4.11, 8.45, 18.01], [-6.16, 5.75, 18.83], [-4.11, 9.96, 19.19], [0.0, 7.28, 19.56], [-6.16, 4.4, 21.08], [-2.05, 7.08, 21.45], [-4.1, 8.64, 21.81], [-6.17, 5.58, 22.66], [-4.1, 11.31, 22.68], [-2.1, 9.62, 23.62], [-2.11, 6.7, 24.17], [-0.05, 8.37, 24.87], [-2.06, 8.42, 25.13], [-4.13, 5.75, 26.07], [-2.07, 9.88, 26.46], [-1.93, 7.17, 26.63], [2.05, 4.31, 6.84], [-6.16, 7.2, 7.22], [-0.0, 2.89, 7.7], [2.06, 5.61, 8.28], [-0.0, 5.57, 8.45], [2.05, 3.89, 9.36], [-6.16, 6.73, 9.91], [0.0, 2.66, 10.74], [-6.16, 8.46, 10.88], [0.0, 5.75, 11.71], [2.05, 4.2, 12.07], [-6.16, 7.28, 12.44], [0.0, 4.4, 13.96], [-4.11, 7.08, 14.33], [-6.16, 8.63, 14.69], [0.0, 5.57, 15.51], [2.05, 5.54, 15.64], [0.0, 3.82, 16.44], [0.0, 0.94, 17.08], [-6.16, 8.42, 17.88], [0.0, 2.69, 18.01], [2.05, 5.75, 18.83], [0.0, 4.2, 19.19], [-4.11, 7.28, 19.56], [2.05, 4.4, 21.08], [-6.16, 7.08, 21.45], [0.0, 2.86, 21.8], [2.09, 5.57, 22.64], [0.01, 5.55, 22.77], [2.03, 3.85, 23.67], [-6.18, 6.7, 24.29], [-4.1, 8.39, 25.08], [-6.11, 8.44, 25.25], [0.03, 0.12, 26.19], [2.11, 4.24, 26.45], [-6.13, 7.34, 26.89], [-2.05, 4.31, 6.84], [2.05, 7.2, 7.22], [-4.11, 2.89, 7.7], [-2.05, 5.61, 8.28], [-4.11, 5.57, 8.45], [-2.05, 3.89, 9.36], [2.05, 6.73, 9.91], [0.0, 8.43, 10.74], [-2.05, 2.69, 10.88], [-4.11, 5.75, 11.71], [-2.05, 4.2, 12.07], [-2.05, 1.51, 12.44], [-4.11, 4.4, 13.96], [0.0, 1.32, 14.33], [-2.05, 2.87, 14.69], [-4.11, 5.57, 15.51], [-2.05, 5.54, 15.64], [-4.11, 3.82, 16.44], [0.0, 6.7, 17.08], [-2.05, 2.66, 17.88], [0.0, 8.45, 18.01], [-2.05, 5.75, 18.83], [-4.11, 4.2, 19.19], [0.0, 1.51, 19.56], [-2.05, 4.4, 21.08], [2.05, 7.08, 21.45], [-0.01, 8.63, 21.82], [-2.09, 5.56, 22.62], [-4.13, 5.52, 22.73], [-2.0, 3.78, 23.52], [2.13, 6.69, 24.2], [0.01, 2.69, 25.14], [-2.14, 2.66, 25.1], [-0.05, 5.52, 25.71], [-2.15, 4.24, 26.12], [1.81, 7.19, 26.62], [-0.0, 4.85, 41.3], [-4.12, 3.38, 41.29], [-2.57, 5.57, 40.4], [-1.56, 2.67, 40.4], [-0.02, 7.0, 39.48], [-2.06, 8.44, 39.5], [-3.57, 4.18, 38.73], [-0.56, 4.06, 38.73], [-2.06, 1.95, 37.83], [-2.07, 6.27, 37.82], [-0.53, 8.42, 37.05], [0.5, 5.57, 37.05], [-2.07, 4.11, 36.14], [-4.12, 5.55, 36.16], [-1.55, 7.01, 35.26], [1.53, 6.98, 35.26], [-0.01, 4.83, 34.44], [-4.12, 3.39, 34.44], [-2.59, 5.55, 33.66], [-1.54, 2.68, 33.66], [-0.01, 7.0, 32.88], [-2.07, 8.47, 32.82], [-3.62, 4.19, 31.83], [-0.52, 4.04, 31.82], [-2.16, 1.89, 31.16], [-1.97, 6.33, 31.15], [-0.53, 8.42, 29.97], [0.56, 5.57, 29.87], [-2.07, 4.12, 29.54], [-4.11, 5.58, 29.6], [-1.94, 7.06, 28.61], [1.71, 7.23, 28.58], [-4.11, 7.73, 41.3], [-0.01, 0.5, 41.29], [1.54, 2.69, 40.4], [-5.67, 5.55, 40.4], [-4.12, 9.88, 39.48], [2.04, 5.55, 39.5], [0.54, 1.29, 38.73], [-4.67, 6.94, 38.73], [-6.17, 4.84, 37.83], [2.04, 3.39, 37.82], [3.58, 5.54, 37.05], [-3.6, 8.45, 37.05], [-6.18, 7.0, 36.14], [-0.01, 2.67, 36.16], [2.56, 4.13, 35.26], [-2.58, 9.87, 35.26], [-4.12, 7.72, 34.44], [-0.01, 0.51, 34.44], [1.52, 2.67, 33.61], [-5.66, 5.55, 33.61], [-4.13, 9.88, 32.81], [2.05, 5.52, 32.81], [0.49, 1.3, 31.8], [-4.63, 6.94, 31.8], [-6.3, 4.82, 31.04], [2.13, 3.42, 31.05], [3.41, 5.61, 29.82], [-3.54, 8.43, 29.92], [-6.06, 7.01, 29.27], [-0.05, 2.64, 29.58], [2.02, 4.11, 28.49], [-1.98, 9.78, 28.51]], "largest_force_eV_per_A": 0.075}, "run_times": ["structure search with the learned potential PET-MAD and D3 (172 atoms): 391 s on 16 vCPUs (AMD EPYC).", "r²SCAN+rVV10 potentials and edges of a bulk crystal in our DFT code (12 atoms): 6 s on 16 vCPUs (AMD EPYC).", "HSE06 band edges of a bulk crystal in our DFT code (12 atoms): 13 s on 16 vCPUs (AMD EPYC).", "r²SCAN+rVV10 relaxation of a slab in our DFT code, 8 runs (64 to 172 atoms): 79 to 3,284 s each on 16 vCPUs (Intel Xeon).", "r²SCAN+rVV10 single point of a slab in our DFT code, 3 runs (172 atoms): 250 to 613 s each on 60 vCPUs (AMD EPYC, Intel Xeon).", "r²SCAN+rVV10 single point of a slab in our DFT code, 4 runs (64 to 108 atoms): 108 to 316 s each on 16 vCPUs (Intel Xeon)."]}